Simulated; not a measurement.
{"series": "Pairs of Cd on a site of In with a defect on a site of P in zinc-blende InP, at the charge 0", "what_changes": "the partner", "about": "These values are gathered from the members' own records, and the series may have further members that aren't given here. A pair of members is compared in the methods that have both. The methods disagree on it if two put it in opposite orders, each by more than any stated margin, and it's otherwise too close to tell if one is within that margin. Signs are counted likewise. A percentage is null where the mean size is within the margin. Agreement between methods doesn't show that they're right.", "quantities": [{"quantity": "the relaxation volume, in Å³", "methods_and_checks": ["Plane-wave PAW DFT, from supercells' stresses, with each method on its own lattice. Against measurements, and as a share of their mean size, HSE06 missed the volumes of 12 dopants in Si, Ge, GaAs and diamond by 20% on average, the pressure shifts of 16 levels in Si, Ge, GaAs and InP by 19%, and the traceless dipoles of 6 defects in Si and diamond by 26%, with every clear sign right. Most of those levels' shifts are largely the band's own. No other host was checked, and so no oxide or nitride."], "members": [{"member": "O on a site of P", "HSE06": -13.9, "DD-r²SCAN": -15.2, "r²SCAN": -15.9}, {"member": "S on a site of P", "HSE06": 0.8, "DD-r²SCAN": 0.5, "r²SCAN": 0.3}, {"member": "Se on a site of P", "HSE06": 6.8, "DD-r²SCAN": 6.4, "r²SCAN": 6.4}, {"member": "a vacancy of P", "HSE06": -9.9, "DD-r²SCAN": -10.9, "r²SCAN": -11.5}], "agreement": {"margin": 0.7, "all methods": {"on_each_member's_sign": {"agree": 3, "disagree": 0, "too_close_to_tell": 1}, "on_each_pair's_order": {"agree": 6, "disagree": 0}}, "DD-r²SCAN against HSE06": {"on_each_member's_sign": {"agree": 3, "disagree": 0, "too_close_to_tell": 1}, "on_each_pair's_order": {"agree": 6, "disagree": 0}, "mean_difference": -0.75, "mean_absolute_difference_as_percent_of_the_mean_size": 9.6, "mean_absolute_difference_in_changes_between_members_as_percent_of_their_mean_size": 4.9}, "r²SCAN against HSE06": {"on_each_member's_sign": {"agree": 3, "disagree": 0, "too_close_to_tell": 1}, "on_each_pair's_order": {"agree": 6, "disagree": 0}, "mean_difference": -1.12, "mean_absolute_difference_as_percent_of_the_mean_size": 14.3, "mean_absolute_difference_in_changes_between_members_as_percent_of_their_mean_size": 8.1}}}]}